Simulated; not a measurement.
{"property": "ideal shear strength", "host": "Ru", "host_structure": "hcp", "load": "shear on (0 0 0 1) along [2 -1 -1 0]", "series": ["Ideal strengths of hcp Ru", "The ideal strength of hcp crystals in shear on (0 0 0 1) along [2 -1 -1 0]"], "definition": "The crystal's (0 0 0 1) planes, whose normal is z, are sheared evenly towards [2 -1 -1 0], which is x, with its atoms and the other five stresses relaxed. The ideal strength is the first peak of the true stress against the engineering strain, along a path that keeps the cell's periodicity and the symmetry that the load leaves. It is an upper bound for a crystal with no defects, and real ones usually fail far below it.", "method": "r²SCAN, PBEsol and RPBE each relaxed the crystal and followed its own path, in VASP 6.6.1 (a patched build), in a cell of 2 atoms with 13,122 k-points and Methfessel–Paxton smearing of 0.16 eV. All values are from plane waves to 600 eV and the PAW dataset Ru_sv_GW. Stresses were corrected for the basis's Pulay stress. An optimiser of ours relaxed whatever the load's symmetry leaves free, until what was left should change the stress by about 1% or 0.02 GPa, though a point, even the peak, can be some 6% high where the crystal is about to give way. The highest point was then nudged, within that symmetry, and relaxed again more tightly. A fall of under 2% or 0.12 GPa isn't counted as a peak. The peak is the highest calculated point, so its strain can be off by half a step, and its stress can be about 2% low. The runs had no spin, and at the highest stress a start from parallel moments found no lower state. r²SCAN's path was tested near its highest stress, and further back if it was unstable there. The test took the phonons by finite displacements (Phonopy), at the 16 wavevectors of a supercell of 32 atoms with 216 k-points, and long waves in every direction from the elastic constants under that stress. It misses instabilities at other wavevectors, and any that has healed by that strain. Wavevectors are in the conventional cell's reciprocal vectors. There is no spin–orbit coupling, zero-point motion or temperature.", "known_errors": "On the cases calculated so far, the main method missed its check against published measurements, most of them taken from abstracts or at second hand: a crystal's lowest limit in shear differed from the stress at an indenter's first pop-in by 38% (1.9 GPa) at the median of 22 crystals, and was the higher in 12, and the order was right in 83% of the pairs whose measurements differ by over 30%. In a sample of cases, a finer k-mesh with less smearing moved most peaks by under 1%, but several metals' by up to 7%. Where a curve pauses, the mesh can also decide whether that pause counts as the first peak, and so change the value severalfold. Single points in a second code, our DFT code, on the same structures gave most peak stresses within 2%, and all over 1 GPa within 6%. A metal's first slope is less certain than its peak. ", "peak_stress_GPa": {"r2SCAN": 19.7, "PBEsol": 20.5, "RPBE": 17.6}, "agreement": "The methods span 2.9 GPa, or 15% of their mean size.", "strain_at_the_peak_percent": {"r2SCAN": 15.9, "PBEsol": 15.9, "RPBE": 15.8}, "how_the_path_ends": {"r2SCAN, PBEsol and RPBE": "The stress passes through a smooth peak."}, "earlier_instability": "In r²SCAN the path becomes unstable at about 9.0% strain and 15.4 GPa, which is 78% of its highest stress, by a soft phonon at q = (0, 0.5, 0). Beyond that the crystal would leave this path. It may fail there, or turn into a less symmetric form that carries more, which wasn't followed.", "peak_stress_over_modulus_under_this_load_r2SCAN": 0.099, "unstrained_crystal": {"space_group": "P6_3/mmc (194)", "conventional_cell_to_which_the_indices_refer": {"r2SCAN": {"a_ang": 2.704, "c_ang": 4.26, "gamma": 120.0}, "PBEsol": {"a_ang": 2.692, "c_ang": 4.247, "gamma": 120.0}, "RPBE": {"a_ang": 2.735, "c_ang": 4.311, "gamma": 120.0}}, "modulus_under_this_load_from_the_elastic_constants_r2SCAN_GPa": 199, "the_same_from_a_parabola_through_the_path's_first_three_points_r2SCAN_GPa": 200, "structure_r2SCAN": {"cell_ang": [[2.704, 0.0, 0.0], [-1.352, 2.342, 0.0], [0.0, 0.0, 4.26]], "atoms_ang": ["Ru 0.000 1.561 1.065", "Ru 1.352 0.781 3.195"]}}, "path_r2SCAN": {"columns": ["strain_percent", "stress_GPa", "energy_meV_per_atom", "volume_change_percent", "strain_along_z_percent", "the_Ru–Ru_bond_that_stretches_most_ang"], "rows": ["0.0 | 0.0 | 0.0 | 0.0 | 0.0 | 2.641", "1.4 | 2.78 | 1.6 | 0.0 | 0.0 | 2.657", "3.5 | 6.85 | 10.2 | 0.1 | 0.1 | 2.683", "7.0 | 13.0 | 39.6 | 0.3 | 0.4 | 2.731", "10.5 | 17.3 | 84.6 | 0.6 | 0.8 | 2.785", "14.0 | 19.4 | 139.0 | 1.1 | 1.4 | 2.847", "15.9 | 19.7 | 169.9 | 1.3 | 1.7 | 2.883", "17.5 | 19.5 | 196.6 | 1.5 | 2.0 | 2.915", "18.4 | 19.1 | 210.8 | 1.6 | 2.2 | 2.933", "19.2 | 18.6 | 224.7 | 1.8 | 2.3 | 2.952", "21.0 | 16.8 | 250.7 | 2.0 | 2.7 | 2.991"]}, "tests_of_stability_r2SCAN": {"columns": ["strain_percent", "lowest_phonon", "stiffness_of_the_softest_long_wave_GPa"], "rows": ["7.0 | 2.74 THz at q = (0, 0.5, 0) | 149.4", "10.5 | 2.34i THz at q = (0, 0.5, 0) | 88.6", "14.0 | 4.37i THz at q = (0, 0.5, 0) | 31.3"]}, "path_PBEsol_strain_percent_and_stress_GPa": "0.0 0.0; 1.4 2.88; 3.5 7.1; 7.0 13.5; 10.5 18.0; 14.0 20.2; 15.9 20.5; 17.5 20.3; 18.4 20.0; 19.2 19.4; 21.0 17.6", "path_RPBE_strain_percent_and_stress_GPa": "0.0 0.0; 1.4 2.5; 3.5 6.15; 7.0 11.6; 10.5 15.4; 14.0 17.3; 15.8 17.6; 17.5 17.4; 18.4 17.0; 19.2 16.6; 21.0 15.0", "at_the_highest_stress_r2SCAN": {"space_group": "C2/c (15)", "stresses_xx_yy_zz_yz_xz_xy_GPa_tension_positive": [0.0, 0.0, 0.0, 0.0, 19.7, 0.0], "bonds_in_the_cell_with_their_lengths_unstrained_and_here_ang": ["2 Ru–Ru: 2.64 to 2.88", "6 Ru–Ru: 2.70 to 2.70", "2 Ru–Ru: 2.64 to 2.63", "2 Ru–Ru: 2.64 to 2.55"], "structure": {"cell_ang": [[2.697, 0.0, 0.0], [-1.349, 2.338, 0.0], [0.677, 0.0, 4.333]], "atoms_ang": ["Ru 0.169 1.609 1.083", "Ru 1.856 0.730 3.250"]}}, "run_times": ["r²SCAN relaxation of the crystal, in VASP (2 atoms): 491 s on 16 vCPUs (AMD EPYC).", "r²SCAN relaxations along the path, in VASP, 4 runs (2 atoms): 1,330 to 1,694 s each on 16 vCPUs (AMD EPYC, Intel Xeon).", "r²SCAN single point at the peak, and a trial of moments, in VASP (2 atoms): 1,236 s on 16 vCPUs (AMD EPYC).", "r²SCAN phonons and stiffness of the unstrained crystal, in VASP (36 atoms): 9,406 s on 32 vCPUs (AMD EPYC).", "r²SCAN phonons and stiffness of the strained crystal, in VASP, 3 runs (32 atoms): 16,413 to 18,804 s each on 32 vCPUs (AMD EPYC, Intel Xeon).", "PBEsol relaxation of the crystal, in VASP (2 atoms): 73 s on 16 vCPUs (AMD EPYC).", "PBEsol relaxations along the path, in VASP, 2 runs (2 atoms): 1,322 to 1,454 s each on 16 vCPUs (AMD EPYC).", "RPBE relaxation of the crystal, in VASP (2 atoms): 80 s on 16 vCPUs (AMD EPYC).", "RPBE relaxations along the path, in VASP, 2 runs (2 atoms): 913 to 1,260 s each on 16 vCPUs (AMD EPYC)."]}